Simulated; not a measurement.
{"formula": "Y3Rh4Sn4", "space_group": "Immm", "property": "Bader charges", "method": {"name": "r²SCAN, with Bader's analysis of the density", "program": "our DFT code", "known_error": "In our tests on over 100 crystals, our DFT code's and VASP's mean charges of an element differed by 0.01 e in the median, and by about 0.3 e at most, in perchlorates, where our DFT code's match a calculation with all the electrons."}, "notes": ["Sites are numbered by element in the order of the structure's list, and are given only where an element's atoms differ by 0.05 e or more.", "A Bader charge is not an oxidation state: in a salt it's usually smaller, and in an alloy it also counts how the atoms share the space.", "Our own script averages the atoms' charges, and gives any maximum of the density on a bond between two like atoms of a non-metal or metalloid to those atoms.", "Electrons between the atoms, as in an electride, count as an atom's unless the density has a maximum there.", "The values leave out spin–orbit coupling."], "values": {"mean_charges_e": {"Y": 1.73, "Rh": -1.05, "Sn": -0.24}, "charges_of_unlike_sites_e": {"Rh1": -0.8, "Rh2": -1.31, "Sn1": -0.58, "Sn2": 0.09}, "mean_basin_volumes_Å3": {"Y": 16.2, "Rh": 23.2, "Sn": 23.8}}, "structure": {"cell": {"a": 3.832, "b": 4.599, "c": 26.834}, "sites": [["Y", "2a", 0, 0, 0], ["Y", "4j", 0.5, 0, 0.3542], ["Rh", "4i", 0, 0, 0.2571], ["Rh", "4j", 0.5, 0, 0.0962], ["Sn", "4i", 0, 0, 0.4474], ["Sn", "4j", 0.5, 0, 0.1928]], "relaxed_in": "r²SCAN", "starting_structure": "a guess, made by putting other elements into a known structure and scaling its cell"}, "ground_state": {"method": "r²SCAN", "program": "our DFT code", "energy_above_hull_meV_per_atom": 147, "magnetic_order": "none"}, "run_times": {"this_property": ["Our DFT code, r²SCAN single point with Bader charges (11 atoms, 392 k-points): 55 s on 4 vCPUs (Intel Xeon)."]}}